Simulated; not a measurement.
{"series": "Si at the Σ7 (21-30)[0001] symmetric tilt boundary of hcp metals", "what_changes": "the host", "about": "These values are gathered from the members' own records, and the series may have further members that aren't given here. A pair of members is compared in the methods that have both. The methods disagree on it if two put it in opposite orders, each by more than any stated margin, and it's otherwise too close to tell if one is within that margin. Signs are counted likewise. A percentage is null where the mean size is within the margin. Agreement between methods doesn't show that they're right.", "quantities": [{"quantity": "segregation energy, in eV: the guest's lowest form at the boundary less its lowest in the bulk, so negative where it's bound", "methods_and_checks": [{"for": ["Co"], "about": "In our tests on 14 cases in metals, twice the area moved the lowest segregation energy by 0.04 eV on average (6% of the mean size, and at most 0.20 eV), and the change in the work of separation by 0.05 eV on average (5% of the mean size, and at most 0.39 eV). Harder searches on other potentials found a form over 0.05 eV lower, in the bulk or at the boundary, in none of 40 random cases, and on the faces in 1 of 40. This sort missed its lab check, of segregation energies in metals. Differences between guests' enthalpies in one metal were off by 0.43 eV, or 139% of their measured size. The median of three of our higher-energy boundaries stood for a polycrystal. Ours is the lowest site's energy at 0 K, while a measurement is made hot, and averages over many sites."}, {"for": ["Ru"], "about": "r²SCAN relaxations, from a learned potential's search, with the other methods as single points on those structures, scaled to their own lattices. They're at 0 K, with one guest in a small periodic cell. In our tests on 14 cases in metals, twice the area moved the lowest segregation energy by 0.04 eV on average (6% of the mean size, and at most 0.20 eV), and the change in the work of separation by 0.05 eV on average (5% of the mean size, and at most 0.39 eV). Harder searches on other potentials found a form over 0.05 eV lower, in the bulk or at the boundary, in none of 40 random cases, and on the faces in 1 of 40. This sort missed its lab check, of segregation energies in metals. Differences between guests' enthalpies in one metal were off by 0.43 eV, or 139% of their measured size. The median of three of our higher-energy boundaries stood for a polycrystal. Ours is the lowest site's energy at 0 K, while a measurement is made hot, and averages over many sites."}], "members": [{"member": "Co"}, {"member": "Ru", "r²SCAN": -1.37, "PBEsol": -1.42, "RPBE": -1.31}]}, {"quantity": "change in the ideal work of separation, in eV for each guest, when the boundary is parted into two free faces, with the guest in its lowest form on or just under either face", "methods_and_checks": [{"for": ["Co"], "about": "In our tests on 14 cases in metals, twice the area moved the lowest segregation energy by 0.04 eV on average (6% of the mean size, and at most 0.20 eV), and the change in the work of separation by 0.05 eV on average (5% of the mean size, and at most 0.39 eV). Harder searches on other potentials found a form over 0.05 eV lower, in the bulk or at the boundary, in none of 40 random cases, and on the faces in 1 of 40. This sort passed its lab check, of the sign of a guest's effect on cohesion in metals. Most of those measurements are loose, and the size of the change is unchecked."}, {"for": ["Ru"], "about": "r²SCAN relaxations, from a learned potential's search, with the other methods as single points on those structures, scaled to their own lattices. They're at 0 K, with one guest in a small periodic cell. In our tests on 14 cases in metals, twice the area moved the lowest segregation energy by 0.04 eV on average (6% of the mean size, and at most 0.20 eV), and the change in the work of separation by 0.05 eV on average (5% of the mean size, and at most 0.39 eV). Harder searches on other potentials found a form over 0.05 eV lower, in the bulk or at the boundary, in none of 40 random cases, and on the faces in 1 of 40. This sort passed its lab check, of the sign of a guest's effect on cohesion in metals. Most of those measurements are loose, and the size of the change is unchecked."}], "members": [{"member": "Co"}, {"member": "Ru", "note": "In r²SCAN, PBEsol and RPBE, on the faces, the cell without the guest is magnetic, which may be an artefact.", "r²SCAN": -0.55, "PBEsol": -0.65, "RPBE": -0.52}]}]}